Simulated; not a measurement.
{"property": "local vibrational modes of a defect", "host": "β-Si₃N₄", "formula": "Si3N4", "defect": "Mg on a site of Si paired with an interstitial H", "symbol": "Mg_Si–H_i", "charge": "-1", "space_group_of_the_host": "P6_3/m", "series": ["Local modes of an interstitial H paired with another defect, in β-Si₃N₄", "Local modes of Mg_Si–H_i in β-Si₃N₄, by charge", "Local modes of Mg_Si–H_i(-1) across hosts"], "method": "Every value is calculated by DFT, and not measured, in the plane-wave PAW program VASP 6.6.1, and is in the meta-GGA r²SCAN unless it's under another method's name. The cell has 84 sites, on the lattice of r²SCAN in our DFT code, with one mean-value k-point, a cutoff of 500 eV and the PAW files H_GW, Mg, N_GW_new and Si. Its charge has a uniform background, and its forces no correction for that. Each run began with a rough one in PBEsol, from neutral atoms, whose mismatch in charge can set off a BRMIX warning there. The form and spin that it starts from were the lowest at this charge in HSE06, in a search of many sites, shapes and spins in our DFT code, on an earlier build, in which this charge is stable for some Fermi levels. That leaves out states whose carrier spreads into the host's bands. Such a search misses a lower form in about 4% of cases. r²SCAN relaxed that start, and moved the light atom (H#1) by ±0.02 Å along three axes. The other force constants began as the perfect supercell's in r²SCAN, with guessed springs for new bonds. Those that a local mode needs were then calculated, by further moves along it, until at least 95% of it lay along calculated moves. That analysis is by our own code. To compare methods, the screened hybrid HSE06 and the GGAs PBEsol and RPBE were each set to relax the defect in that cell, and to move it there along the highest of those modes, up to three (only the highest of a degenerate set), allowing for a small change in their shape. All keep that one lattice. Each method's own would change its values. A stretch's anharmonic levels solve Schrödinger's equation on r²SCAN's curve along that mode alone. That leaves out its coupling to bends, rotation and the neighbours' own motion, which matters most for H between two atoms or in a strong hydrogen bond. There is no dispersion term, spin–orbit coupling, temperature or zero-point expansion of the lattice.", "lab_check": "For modes of H, r²SCAN passed a check against 43 measured lines, mostly stretches, in Si, Ge, III–V and II–VI compounds and oxides. Taking the anharmonic fundamental where one is given, it was 3.3% off on average and 12% at worst, and its changes between defects in one host were 15% off, with the right sign in all 61 that were over 3%. Ten of those stretches have only a harmonic value, which was 5% too high on average. With the same anharmonic shifts, HSE06 was about 4% off (mostly too high), PBEsol 6% (mostly too low) and RPBE 3%. Over both H and heavier atoms, 45 isotope shifts were 4.6% off. Most of the measured lines were read in abstracts, reviews and tables, and no mode in a gap of the host's bands was among them.", "known_error": "In 95 defects in oxides, nitrides and other crystals with wide gaps, a cell of about twice this size changed local modes by 0.5% on average and 2.6% at most, but for one that relaxed otherwise. A 2×2×2 k-mesh changed those of about 120 defects by 0.2% on average and 3% at most. Harder PAW files at 950 eV changed 115 defects' modes by 0.5% on average and 7% at most. Moving every atom changed three defects' by at most 0.2%. A mode near a band's edge can count as local in one cell and not in another, and one can be missed if it's weakly localised, above all in a gap, or if it lies mostly on a displaced neighbour. Under 1,000 cm⁻¹ HSE06's values, which come from its forces, are now and then rough. ", "definitions": "A local mode here lies outside the perfect crystal's phonon bands (over 1% above their top, or in a gap and 2.5% clear of them), and has at least 30% of its kinetic energy on the light atoms and their neighbours. The defect's other atoms may have modes of their own, which are given apart, and only where they were calculated and lie over 2% above the bands. The point group is that of the atoms within about 3 Å of the defect, to 0.05 Å. Modes that it makes degenerate are given as one, at their mean, since the cell's shape and its k-points can split them, and can lower the point group too. Wavenumbers are harmonic unless they're called anharmonic, and are for each element's commonest isotope. Whether a mode shows in infrared absorption or Raman scattering isn't calculated. A light atom's force constants and own wavenumbers are with every other atom held, along its three principal axes, and aren't lines of a spectrum. Its quartiles are those of the wavenumbers among which its kinetic energy along that axis is shared once all atoms move. Inside the host's bands these are rough, since they rest mostly on the perfect crystal's force constants, and are no sharp lines. A small v is a vacancy.", "notes": ["The partly guessed force constants suggest a further mode above the host's bands, on the defect's other atoms. It wasn't calculated, and may be false."], "structure_in_r²SCAN": {"shape": "One Mg lies on a 4-fold site of Si, with 4 N at 1.91 to 2.03 Å and 1 H at 2.18 Å. One H lies between the sites, with 1 N at 1.04 Å. Those two atoms are 2.18 Å apart.", "point_group": "C1", "atoms_Å": {"H#1": "0.000 0.000 0.000", "N#2": "0.158 -0.119 1.025", "Mg#3": "-1.421 1.147 1.191", "N#4": "0.004 0.014 -1.734", "Si#5": "-0.166 -1.820 1.161", "Si#6": "1.696 0.682 1.155"}, "largest_force_left_eV/Å": 0.001}, "electrons_in_r²SCAN": {"net_spin_μB": 0, "least_gap_within_one_spin_at_the_k_point_eV": 5.36, "energies_of_other_net_spins_above_it_unrelaxed_eV": {"2 μB": 5.43}}, "top_of_the_host's_phonon_bands_in_r²SCAN": "1121 cm⁻¹, from the force constants of a perfect cell of 168 sites. Those lack the long-range field of the longest longitudinal optical waves, which may lie higher, or in a gap. Without that field a gap among the optical bands can also close, and a mode in it then isn't listed.", "local_modes": [{"r²SCAN_wavenumber_cm⁻¹": 2942, "degeneracy": 1, "lies": "162% above the host's phonon bands", "motion": "It mainly stretches N#2–H#1.", "shares_of_its_kinetic_energy": {"H#1": 0.94, "N#2": 0.06}, "moves_for_a_longest_of_1": {"H#1": "-0.19 0.13 -0.97", "N#2": "0.01 -0.01 0.07"}, "changes_of_bonds_with_those_moves": {"H#1–N#2": 1.07}, "direction_of_H#1's_move": "13° from the c axis", "isotopes_in_r²SCAN": [{"change": "D in place of H at H#1", "wavenumber_cm⁻¹": 2149, "shift_cm⁻¹": -793.1, "ratio_of_H's_to_D's": 1.369}, {"change": "¹⁵N in place of ¹⁴N at N#2", "wavenumber_cm⁻¹": 2936, "shift_cm⁻¹": -6.1}], "anharmonic_in_r²SCAN": {"fundamental_cm⁻¹": "not given, as the stretch pulls on the neighbours too hard for one coordinate to describe it, which makes its harmonic value rough too", "change_in_N#2–H#1_in_Å_and_energy_in_eV": ["-0.281 2.581", "-0.140 0.429", "0.000 0.000", "0.140 0.204", "0.281 0.564", "0.421 0.876", "0.561 1.093", "0.701 1.289"]}, "by_method_cm⁻¹": {"r²SCAN": 2942, "HSE06": 3011, "PBEsol": 2739, "RPBE": 2868}, "methods'_range_as_%_of_their_mean": 9.4}, {"r²SCAN_wavenumber_cm⁻¹": 1378, "degeneracy": 1, "lies": "23% above the host's phonon bands", "motion": "H#1 moves across its bond to N#2: a bend, or wag.", "shares_of_its_kinetic_energy": {"H#1": 0.89, "N#2": 0.08}, "moves_for_a_longest_of_1": {"H#1": "0.63 0.78 -0.02", "N#2": "-0.05 -0.07 0.00"}, "direction_of_H#1's_move": "89° from the c axis", "isotopes_in_r²SCAN": [{"change": "D in place of H at H#1", "no_value": "It then mixes with other modes, or no longer counts as local."}, {"change": "¹⁵N in place of ¹⁴N at N#2", "wavenumber_cm⁻¹": 1374, "shift_cm⁻¹": -3.6}], "by_method_cm⁻¹": {"r²SCAN": 1378, "HSE06": 1369, "PBEsol": 1320, "RPBE": 1327}, "methods'_range_as_%_of_their_mean": 4.3}, {"r²SCAN_wavenumber_cm⁻¹": 767, "degeneracy": 1, "lies": "in the gap between the host's phonon bands, from 735 to 854 cm⁻¹, but so near them that the longest longitudinal optical waves, which the cell lacks, may reach it", "motion": "It's mostly a motion of other atoms, with under a tenth of its kinetic energy on H#1.", "shares_of_its_kinetic_energy": {"N#2": 0.5, "Si#6": 0.14, "Si#5": 0.14}, "moves_for_a_longest_of_1": {"H#1": "0.33 -0.25 0.30", "N#2": "0.79 -0.56 0.25", "Mg#3": "-0.08 0.04 0.04", "N#4": "-0.07 0.00 -0.10", "Si#5": "-0.11 0.35 -0.09", "Si#6": "-0.37 -0.06 -0.06"}, "isotopes_in_r²SCAN": [{"change": "¹⁵N in place of ¹⁴N at N#2", "wavenumber_cm⁻¹": 755, "shift_cm⁻¹": -12.3}], "by_method_cm⁻¹": {"r²SCAN": 767, "HSE06": 768, "PBEsol": 760, "RPBE": 762}, "methods'_range_as_%_of_their_mean": 1.0}], "light_atoms_in_r²SCAN": [{"atom": "H#1", "neighbours_Å": {"N#2": 1.044}, "nearest_N_O_or_F_that_it_faces": "N#4, at 1.73 Å from it and 2.77 Å from N#2, with an angle of 169° at the H", "principal_axes": [{"axis": "0.19 -0.13 0.97", "force_constant_eV/Å²": 30.1, "own_wavenumber_cm⁻¹": 2849, "quartiles_cm⁻¹": [2940, 2940, 2940]}, {"axis": "0.63 0.77 -0.02", "force_constant_eV/Å²": 6.56, "own_wavenumber_cm⁻¹": 1331, "quartiles_cm⁻¹": [1380, 1380, 1380]}, {"axis": "0.75 -0.62 -0.23", "force_constant_eV/Å²": 3.95, "own_wavenumber_cm⁻¹": 1033, "quartiles_cm⁻¹": [1020, 1070, 1100]}], "harmonic_zero_point_energy_saved_by_D_meV": 92}], "bonds_by_method_Å": {"H#1–N#2": {"r²SCAN": 1.044, "HSE06": 1.041, "PBEsol": 1.065, "RPBE": 1.052}, "H#1···N#4": {"r²SCAN": 1.734, "HSE06": 1.734, "PBEsol": 1.694, "RPBE": 1.724}}, "host_crystal": {"primitive_cell_Å": ["0.0000 0.0000 -2.9061", "3.8027 -6.5865 0.0000", "-7.6055 0.0000 0.0000"], "supercell_matrices": {"84 sites": [[2, 1, 0], [2, -1, -1], [-2, 0, -1]]}}, "run_times": ["r²SCAN relaxation, force constants and local modes, in VASP, in the small cell (85 atoms): 2,292 s on 16 vCPUs (AMD EPYC).", "HSE06 relaxation and displacements, in VASP, in the small cell (85 atoms): 1,294 s on 16 vCPUs (AMD EPYC).", "PBEsol relaxation and displacements, in VASP, in the small cell (85 atoms): 212 s on 16 vCPUs (Intel Xeon).", "RPBE relaxation and displacements, in VASP, in the small cell (85 atoms): 237 s on 16 vCPUs (AMD EPYC).", "r²SCAN single point at another spin, in VASP, in the small cell (85 atoms): 130 s on 16 vCPUs (AMD EPYC)."]}